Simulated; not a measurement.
{"formula": "Y3Rh9Si2Sb3", "space_group": "P-62m", "property": "Bader charges", "method": {"name": "r²SCAN, with Bader's analysis of the density", "program": "our DFT code", "known_error": "In our tests on over 100 crystals, our DFT code's and VASP's mean charges of an element differed by 0.01 e in the median, and by about 0.3 e at most, in perchlorates, where our DFT code's match a calculation with all the electrons."}, "notes": ["Sites are numbered by element in the order of the structure's list, and are given only where an element's atoms differ by 0.05 e or more.", "A Bader charge is not an oxidation state: in a salt it's usually smaller, and in an alloy it also counts how the atoms share the space.", "Our own script averages the atoms' charges, and gives any maximum of the density on a bond between two like atoms of a non-metal or metalloid to those atoms.", "Electrons between the atoms, as in an electride, count as an atom's unless the density has a maximum there.", "The values leave out spin–orbit coupling."], "values": {"mean_charges_e": {"Y": 1.75, "Rh": -0.8, "Si": 0.55, "Sb": 0.28}, "charges_of_unlike_sites_e": {"Rh1": -0.66, "Rh2": -0.87}, "mean_basin_volumes_Å3": {"Y": 13.9, "Rh": 18.6, "Si": 11.4, "Sb": 18.9}}, "structure": {"cell": {"a": 9.663, "c": 3.572}, "sites": [["Y", "3f", 0.4002, 0, 0], ["Rh", "3g", 0.165, 0, 0.5], ["Rh", "6k", 0.1856, 0.7027, 0.5], ["Si", "2c", "1/3", "2/3", 0], ["Sb", "3f", 0.7607, 0, 0]], "relaxed_in": "r²SCAN", "starting_structure": "a guess, made by putting other elements into another crystal's structure, and relaxing or resizing it with learned potentials"}, "ground_state": {"method": "r²SCAN", "program": "our DFT code", "energy_above_hull_meV_per_atom": 8, "magnetic_order": "none"}, "run_times": {"this_property": ["Our DFT code, r²SCAN single point with Bader charges (17 atoms, 350 k-points): 67 s on 4 vCPUs (AMD EPYC)."]}}